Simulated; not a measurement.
{"series": "On CdF₂(111), one Cd atom takes one py after another", "what_changes": "their number", "about": "These values are gathered from the members' own records, and the series may have further members that aren't given here. A pair of members is compared in the methods that have both. The methods disagree on it if two put it in opposite orders, each by more than any stated margin, and it's otherwise too close to tell if one is within that margin. Signs are counted likewise. A percentage is null where the mean size is within the margin. Agreement between methods doesn't show that they're right.", "quantities": [{"quantity": "the energy of the whole removal from this site, in eV", "methods_and_checks": ["A model of a step in thermal atomic layer etching. Materials and reagents are varied systematically, so this pair needn't be a known or workable etch. Each value is the energy of its equation's right side less the left, so a large positive one is a very unfavourable step. What isn't in square brackets is a gas. Each gas is the one written molecule, though some would condense or form dimers, as those of Al and Ga do strongly. Plane-wave PAW DFT, with no zero-point terms. Learned potentials proposed the structures, r²SCAN+rVV10 converged them, and any other method is a single point on those. RPBE has no dispersion term, so can put a state that dispersion binds, as it does a large adsorbed molecule, far too high. This sort of step hasn't been checked against measurements on surfaces. With two or more ligands on the atom, one search alone can miss a far lower form. "], "members": [{"member": "1", "note": "[surface] + pyridine → [vacancy] + CdF₂(py).", "r²SCAN+rVV10": 3.78, "HSE06-D3(BJ)": 3.27, "rev-vdW-DF2": 2.91, "RPBE": 1.79, "ωB97M-V": 3.74}, {"member": "2", "note": "[surface] + 2 pyridine → [vacancy] + CdF₂(py)₂.", "r²SCAN+rVV10": 2.87, "HSE06-D3(BJ)": 2.43, "rev-vdW-DF2": 2.13, "RPBE": 1.31, "ωB97M-V": 2.86}], "agreement": {"margin": 0.03, "all methods but RPBE": {"on_each_member's_sign": {"agree": 2, "disagree": 0}, "on_each_pair's_order": {"agree": 1, "disagree": 0}}, "all methods": {"on_each_member's_sign": {"agree": 2, "disagree": 0}, "on_each_pair's_order": {"agree": 1, "disagree": 0}}, "HSE06-D3(BJ) against r²SCAN+rVV10": {"on_each_member's_sign": {"agree": 2, "disagree": 0}, "on_each_pair's_order": {"agree": 1, "disagree": 0}, "mean_difference": -0.475, "mean_absolute_difference_as_percent_of_the_mean_size": 14.3, "mean_absolute_difference_in_changes_between_members_as_percent_of_their_mean_size": 7.7}, "rev-vdW-DF2 against r²SCAN+rVV10": {"on_each_member's_sign": {"agree": 2, "disagree": 0}, "on_each_pair's_order": {"agree": 1, "disagree": 0}, "mean_difference": -0.805, "mean_absolute_difference_as_percent_of_the_mean_size": 24.2, "mean_absolute_difference_in_changes_between_members_as_percent_of_their_mean_size": 14.3}, "ωB97M-V against r²SCAN+rVV10": {"on_each_member's_sign": {"agree": 2, "disagree": 0}, "on_each_pair's_order": {"agree": 1, "disagree": 0}, "mean_difference": -0.025, "mean_absolute_difference_as_percent_of_the_mean_size": 0.8, "mean_absolute_difference_in_changes_between_members_as_percent_of_their_mean_size": 3.3}, "RPBE against r²SCAN+rVV10": {"on_each_member's_sign": {"agree": 2, "disagree": 0}, "on_each_pair's_order": {"agree": 1, "disagree": 0}, "mean_difference": -1.77, "mean_absolute_difference_as_percent_of_the_mean_size": 53.4, "mean_absolute_difference_in_changes_between_members_as_percent_of_their_mean_size": 47.3}}}, {"quantity": "the energy of the whole removal from the bulk crystal, in eV", "methods_and_checks": ["A model of a step in thermal atomic layer etching. Materials and reagents are varied systematically, so this pair needn't be a known or workable etch. Each value is the energy of its equation's right side less the left, so a large positive one is a very unfavourable step. What isn't in square brackets is a gas. Each gas is the one written molecule, though some would condense or form dimers, as those of Al and Ga do strongly. Plane-wave PAW DFT, with no zero-point terms. Learned potentials proposed the structures, r²SCAN+rVV10 converged them, and any other method is a single point on those. RPBE has no dispersion term, so can put a state that dispersion binds, as it does a large adsorbed molecule, far too high. This sort of step hasn't been checked against measurements on surfaces. With two or more ligands on the atom, one search alone can miss a far lower form. "], "members": [{"member": "1", "note": "[Cd's share of the crystal] + pyridine → CdF₂(py).", "r²SCAN+rVV10": 2.3, "HSE06-D3(BJ)": 2.01, "rev-vdW-DF2": 1.65, "RPBE": 0.88, "ωB97M-V": 2.23}, {"member": "2", "note": "[Cd's share of the crystal] + 2 pyridine → CdF₂(py)₂.", "r²SCAN+rVV10": 1.4, "HSE06-D3(BJ)": 1.16, "rev-vdW-DF2": 0.88, "RPBE": 0.41, "ωB97M-V": 1.34}], "agreement": {"margin": 0.03, "all methods but RPBE": {"on_each_member's_sign": {"agree": 2, "disagree": 0}, "on_each_pair's_order": {"agree": 1, "disagree": 0}}, "all methods": {"on_each_member's_sign": {"agree": 2, "disagree": 0}, "on_each_pair's_order": {"agree": 1, "disagree": 0}}, "HSE06-D3(BJ) against r²SCAN+rVV10": {"on_each_member's_sign": {"agree": 2, "disagree": 0}, "on_each_pair's_order": {"agree": 1, "disagree": 0}, "mean_difference": -0.265, "mean_absolute_difference_as_percent_of_the_mean_size": 14.3, "mean_absolute_difference_in_changes_between_members_as_percent_of_their_mean_size": 5.6}, "rev-vdW-DF2 against r²SCAN+rVV10": {"on_each_member's_sign": {"agree": 2, "disagree": 0}, "on_each_pair's_order": {"agree": 1, "disagree": 0}, "mean_difference": -0.585, "mean_absolute_difference_as_percent_of_the_mean_size": 31.6, "mean_absolute_difference_in_changes_between_members_as_percent_of_their_mean_size": 14.4}, "ωB97M-V against r²SCAN+rVV10": {"on_each_member's_sign": {"agree": 2, "disagree": 0}, "on_each_pair's_order": {"agree": 1, "disagree": 0}, "mean_difference": -0.065, "mean_absolute_difference_as_percent_of_the_mean_size": 3.5, "mean_absolute_difference_in_changes_between_members_as_percent_of_their_mean_size": 1.1}, "RPBE against r²SCAN+rVV10": {"on_each_member's_sign": {"agree": 2, "disagree": 0}, "on_each_pair's_order": {"agree": 1, "disagree": 0}, "mean_difference": -1.21, "mean_absolute_difference_as_percent_of_the_mean_size": 65.1, "mean_absolute_difference_in_changes_between_members_as_percent_of_their_mean_size": 47.8}}}]}